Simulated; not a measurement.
{"formula": "Y2(SO4)3", "space_group": "C2/c", "property": "effective masses", "method": {"name": "r²SCAN without spin–orbit coupling or phonons, as the bare bands' conductivity masses, averaged over each edge's carriers at 300 K", "program": "The DFT code and BoltzTraP2 26.3.1"}, "notes": ["A carrier's mass is the harmonic mean over directions.", "The distance to the next band is the least at one k-point, among the states within 0.1 eV of the edge.", "A density-of-states mass gives the effective density of states at 300 K, and can lie under the conductivity mass where a band isn't parabolic.", "Values are capped at 50 mₑ. A heavier mass is only rough, and the interpolation's noise can make it far too light.", "Coordinates of k are in the reciprocal axes of the conventional cell.", "The remaining notes are on the crystal's structure and ground state.", "The gap in r²SCAN is typically 20 to 30% too narrow, by our tests."], "caution": "Some of these results are doubtful; see the notes after them.", "values": {"electron_mass_mₑ": 6.1, "electron_masses_by_direction_mₑ": {"at 27° from the normal to the bc plane": 4.8, "at 27° from c": 5.6, "along b": 9.9}, "electron_density_of_states_mass_mₑ": 12, "effective_density_of_conduction_states_at_300_K_per_cm3": 1.1e+21, "conduction_bottom_at": "near k = (1.28, 0.07, −0.39)", "distance_to_the_next_conduction_band_eV": 0.0, "hole_mass_mₑ": 13, "hole_masses_by_direction_mₑ": {"along c": 4.9, "along b": 43, "normal to the bc plane": "over 50"}, "hole_density_of_states_mass_mₑ": 12, "effective_density_of_valence_states_at_300_K_per_cm3": 1e+21, "valence_top_at": "Γ", "distance_to_the_next_valence_band_eV": 0.0}, "structure": {"cell": {"a": 21.26, "b": 6.555, "c": 6.863, "beta": 110.02}, "sites": [["Y", "8f", 0.1338, 0.153, 0.1144], ["S", "4e", 0, 0.1592, 0.25], ["S", "8f", 0.1814, 0.3107, 0.6666], ["O", "8f", 0.0376, 0.2866, 0.1516], ["O", "8f", 0.0488, 0.0257, 0.4016], ["O", "8f", 0.1458, 0.4964, 0.1062], ["O", "8f", 0.149, 0.1821, 0.7872], ["O", "8f", 0.1751, 0.1855, 0.481], ["O", "8f", 0.2488, 0.1547, 0.2079]], "relaxed_in": "r²SCAN", "starting_structure": "a guess, made by putting other elements into another crystal's structure, and relaxing or resizing it with learned potentials"}, "ground_state": {"method": "r²SCAN", "program": "dft", "energy_above_hull_meV_per_atom": 0, "magnetic_order": "none"}, "notes_on_the_results": {"notes": ["Holes, whose edge lies at Γ: 4.91 mₑ along c, 43.0 along b and 530 normal to the bc plane, with a harmonic mean of 13.1. Their density-of-states mass, with all bands and valleys, is 11.8 mₑ. At the edge's own wavevector, the next band lies 0.13 eV lower. Among the states within 0.1 eV of the edge, that vertical distance falls to zero."], "on_the_method": {"known_error": "We have no test on bands as narrow as its electrons' and holes', whose masses depend strongly on the functional, and whose real carriers often hop as small polarons."}}, "run_times": {"this_property": ["r²SCAN single point with band energies, 6 runs (34 atoms, 24 k-points): from 22 s (bands at 39 k-points) to 95 s (bands at 259 k-points) on 16 vCPUs, summing to 5.7 min.", "r²SCAN single point with band energies (34 atoms, 24 k-points, bands at 1 k-point): 28 s on 4 vCPUs (Intel Xeon).", "BoltzTraP2, band interpolation and Boltzmann transport (34 atoms, 12 bands, 691 irreducible k-points): 18 s on 4 vCPUs (AMD EPYC).", "Together these used 95 vCPU-minutes."]}}